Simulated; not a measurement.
{"formula": "CaTe2F10", "space_group": "C2/c", "property": "Bader charges", "method": {"name": "r²SCAN+rVV10, with Bader's analysis of the density", "program": "our DFT code", "known_error": "In our tests on over 100 crystals, our DFT code's and VASP's mean charges of an element differed by 0.01 e in the median, and by about 0.3 e at most, in perchlorates, where our DFT code's match a calculation with all the electrons."}, "notes": ["Sites are numbered by element in the order of the structure's list, and are given only where an element's atoms differ by 0.05 e or more.", "A Bader charge is not an oxidation state: in a salt it's usually smaller, and in an alloy it also counts how the atoms share the space.", "Our own script averages the atoms' charges, and gives any maximum of the density on a bond between two like atoms of a non-metal or metalloid to those atoms.", "The values leave out spin–orbit coupling.", "The remaining notes are on the crystal's structure and ground state.", "The gap of a halide in r²SCAN+rVV10 is typically 25 to 35% too narrow, by our tests."], "structure": {"cell": {"a": 17.512, "b": 4.27, "c": 10.121, "beta": 111.01}, "sites": [["Ca", "4e", 0, 0.1287, 0.25], ["Te", "8f", 0.1538, 0.5014, 0.0489], ["F", "8f", 0.0612, 0.2271, 0.511], ["F", "8f", 0.0658, 0.3386, 0.8613], ["F", "8f", 0.0939, 0.3027, 0.1592], ["F", "8f", 0.1733, 0.167, 0.429], ["F", "8f", 0.1978, 0.218, 0.706]], "relaxed_in": "r²SCAN+rVV10", "starting_structure": "a guess, made by putting other elements into another crystal's structure, and relaxing or resizing it with learned potentials"}, "values": {"mean_charges_e": {"Ca": 1.75, "Te": 2.79, "F": -0.73}, "charges_of_unlike_sites_e": {"F1": -0.71, "F2": -0.76, "F3": -0.74, "F4": -0.74, "F5": -0.71}, "mean_basin_volumes_Å3": {"Ca": 12.1, "Te": 15.6, "F": 13.3}}, "ground_state": {"method": "r²SCAN+rVV10", "program": "our DFT code", "energy_above_hull_meV_per_atom": 9, "magnetic_order": "none"}, "run_times": {"this_property": ["Our DFT code, r²SCAN+rVV10 single point with Bader charges (26 atoms, 108 k-points): 20 s on 16 vCPUs (AMD EPYC)."]}}